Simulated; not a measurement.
{"series": "Paramagnetic pairs with Al on a site of Y in bixbyite Y₂O₃, at the charge -1", "what_changes": "its partner (a small v is a vacancy)", "about": "These values are gathered from the members' own records, and the series may have further members that aren't given here. A pair of members is compared in the methods that have both. The methods disagree on it if two put it in opposite orders, each by more than any stated margin, and it's otherwise too close to tell if one is within that margin. Signs are counted likewise. A percentage is null where the mean size is within the margin. Agreement between methods doesn't show that they're right.", "quantities": [{"quantity": "the principal hyperfine coupling of ¹⁷O, for the shell and along the axis where it's largest in HSE06, in MHz", "methods_and_checks": ["These are calculated by DFT in VASP, in HSE06, a dielectric-dependent PBE0, r²SCAN and PBEsol, all at HSE06's static structure, with no spin–orbit coupling. Even in the hybrids, a small isotropic part can be off by tens of per cent or more for that reason, as each record's tests on radicals show. Each cell has one k-point. For the same spin density a coupling goes as 1/S. Against measured couplings, HSE06's median error in size was 7% for nuclei other than transition-metal guests' own, which passed our check, and 39% for those, which missed it: d³ and d⁵ ions were too small, and the d⁷ and d⁸ ions of Co, Ni and Cu too large."], "members": [{"member": "Al_Y, S = 1/2", "note": "on site 1 of Y's 2 kinds (6 O at a mean 2.28 Å in the crystal) and site 2 of Y's 2 kinds (6 O at a mean 2.28 Å in the crystal)", "HSE06": -23.9, "DD-PBE0": -24.3, "r²SCAN": -26.2, "PBEsol": -22.9}, {"member": "v_O, S = 1/2", "note": "on site 2 of Y's 2 kinds (6 O at a mean 2.28 Å in the crystal)", "HSE06": -22.2, "DD-PBE0": -22.9, "r²SCAN": -24.0, "PBEsol": -16.8}], "agreement": {"margin": 1.0, "all methods": {"on_each_member's_sign": {"agree": 2, "disagree": 0}, "on_each_pair's_order": {"agree": 1, "disagree": 0}}, "DD-PBE0 against HSE06": {"on_each_member's_sign": {"agree": 2, "disagree": 0}, "on_each_pair's_order": {"agree": 1, "disagree": 0}, "mean_difference": -0.55, "mean_absolute_difference_as_percent_of_the_mean_size": 2.4, "mean_absolute_difference_in_changes_between_members_as_percent_of_their_mean_size": 17.6}, "r²SCAN against HSE06": {"on_each_member's_sign": {"agree": 2, "disagree": 0}, "on_each_pair's_order": {"agree": 1, "disagree": 0}, "mean_difference": -2.05, "mean_absolute_difference_as_percent_of_the_mean_size": 8.9, "mean_absolute_difference_in_changes_between_members_as_percent_of_their_mean_size": 29.4}, "PBEsol against HSE06": {"on_each_member's_sign": {"agree": 2, "disagree": 0}, "on_each_pair's_order": {"agree": 1, "disagree": 0}, "mean_difference": 3.2, "mean_absolute_difference_as_percent_of_the_mean_size": 13.9, "mean_absolute_difference_in_changes_between_members_as_percent_of_their_mean_size": 258.8}}}, {"quantity": "the principal hyperfine coupling of ⁸⁹Y, for the shell and along the axis where it's largest in HSE06, in MHz", "methods_and_checks": ["These are calculated by DFT in VASP, in HSE06, a dielectric-dependent PBE0, r²SCAN and PBEsol, all at HSE06's static structure, with no spin–orbit coupling. Even in the hybrids, a small isotropic part can be off by tens of per cent or more for that reason, as each record's tests on radicals show. Each cell has one k-point. For the same spin density a coupling goes as 1/S. Against measured couplings, HSE06's median error in size was 7% for nuclei other than transition-metal guests' own, which passed our check, and 39% for those, which missed it: d³ and d⁵ ions were too small, and the d⁷ and d⁸ ions of Co, Ni and Cu too large."], "members": [{"member": "Al_Y, S = 1/2", "note": "on site 1 of Y's 2 kinds (6 O at a mean 2.28 Å in the crystal) and site 2 of Y's 2 kinds (6 O at a mean 2.28 Å in the crystal)", "HSE06": -56.3, "DD-PBE0": -56.8, "r²SCAN": -54.3, "PBEsol": -54.5}, {"member": "v_O, S = 1/2", "note": "on site 2 of Y's 2 kinds (6 O at a mean 2.28 Å in the crystal)", "HSE06": -87.2, "DD-PBE0": -88.0, "r²SCAN": -90.3, "PBEsol": -80.8}], "agreement": {"margin": 1.0, "all methods": {"on_each_member's_sign": {"agree": 2, "disagree": 0}, "on_each_pair's_order": {"agree": 1, "disagree": 0}}, "DD-PBE0 against HSE06": {"on_each_member's_sign": {"agree": 2, "disagree": 0}, "on_each_pair's_order": {"agree": 1, "disagree": 0}, "mean_difference": -0.65, "mean_absolute_difference_as_percent_of_the_mean_size": 0.9, "mean_absolute_difference_in_changes_between_members_as_percent_of_their_mean_size": 1.0}, "r²SCAN against HSE06": {"on_each_member's_sign": {"agree": 2, "disagree": 0}, "on_each_pair's_order": {"agree": 1, "disagree": 0}, "mean_difference": -0.55, "mean_absolute_difference_as_percent_of_the_mean_size": 3.6, "mean_absolute_difference_in_changes_between_members_as_percent_of_their_mean_size": 16.5}, "PBEsol against HSE06": {"on_each_member's_sign": {"agree": 2, "disagree": 0}, "on_each_pair's_order": {"agree": 1, "disagree": 0}, "mean_difference": 4.1, "mean_absolute_difference_as_percent_of_the_mean_size": 5.7, "mean_absolute_difference_in_changes_between_members_as_percent_of_their_mean_size": 14.9}}}]}